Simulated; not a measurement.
{"title": "B dissolved in TaC, between its sites and at its vacancies", "series": ["B in conducting carbides, at vacancies", "B in conducting carbides, between the sites", "Light impurities in TaC, at C vacancies", "Light impurities in TaC, at Ta vacancies", "Light impurities in TaC, between the sites"], "method": "Plane-wave PAW DFT in VASP 6.6.1, in a neutral periodic cell of the ideal crystal, of fixed size, with no spin–orbit coupling. The supercells have no spin, though PBEsol tested the guest's main structures for a moment. The learned potentials PET-OMat-S 1.0 and PET-MAD-S 1.6 proposed structures and shaped the optimiser's steps, and give none of the values. r²SCAN relaxed them with quicker settings: a coarse 2×2×2 k-mesh, a smearing of 0.2 eV, a cutoff of 400 eV, and softer PAW datasets, some with fewer semicore shells. Those also gave the guest's force constants, by central differences with the host held still. Its final energies are single points at 500 eV, with the recommended or harder datasets, on a 5×5×5 mesh in the coarse mesh's density (Harris's energy), extrapolated from a smearing of 0.1 eV to none. For those each structure was given any symmetry that it had within 0.1 Å, and stretched to those datasets' lattice, which was relaxed at 800 eV. r²SCAN+rVV10, PBEsol and RPBE gave single points at those structures on the coarse mesh, stretched to each one's own lattice (for r²SCAN+rVV10 only to first order, by the pressure), and take r²SCAN's correction for the mesh and its force constants. Each relaxed its own gases and elements.", "search": "Each potential relaxed the guest from starts all over the crystal and within 2.8 Å of each vacancy, and shook the lowest forms. Forms with a neighbour of another element in the vacancy, and the guest at that neighbour's site, were also sought. r²SCAN screened the unlike low ones by single points, and relaxed the likeliest. A lower form can be missed, and the guest meets no other defect or guest. Twenty random cases were searched again, harder and from another seed but with the same potentials. They gave no lower interstitial, and one trap that was 0.04 eV lower. ", "definitions": "A solution energy is that of putting one guest atom in the crystal, in the lowest form found, and is positive where that costs energy. It's static unless it has the zero-point energies, of the guest and the gas alone. At a vacancy the guest may take the empty site or lie beside it, and the removed atom joins its own pure element (diamond; body-centred cubic Ta), so those energies are lower in a crystal that is poor in that element, and the sites are not for one equilibrium. A binding energy is that gained when an interstitial guest meets a vacancy that is already there. A solubility is the guests per host atom in equilibrium with 1 bar of each named gas, for an ideal gas and guests that don't meet. Above about −2 it only says how far the guest's activity must fall for the solution to be dilute, and any compound that the guest forms with the host would cap it. Values at a temperature count the guest's own harmonic vibrations and its equivalent places, but not the host's vibrations, expansion, melting or changes of phase, which can be worth a decade or two. A relaxation volume is the defect's swelling of the crystal at a fixed shape: the rise in the cell's pressure times its volume, over the bulk modulus for an even scaling of the perfect crystal. A free crystal's can differ much where the crystal is anisotropic or its atoms shift under pressure, and a small one even in sign. The strain energy is roughly what the even swelling would release, and hasn't been taken off.", "known_errors": "We found no sound measurement for this sort of guest and host, so these values are unchecked. In tests, a still finer mesh moved solution and binding energies by up to 0.07 eV (6%) in eight cases, harder datasets at 600 eV by up to 0.04 eV (1%) in six, and a self-consistent density moved five solution energies by up to 0.03 eV (1%). Seventeen metals' vacancies were within 3% of a second program's. The fine mesh's own correction can be 0.6 eV (20 to 60%), so the other methods, which borrow it, aren't wholly independent. The cell's size wasn't tested. Relaxation volumes come from the coarse mesh, and were up to 12% off for five interstitials, and probably about 20% for copper's vacancy, though one doubtful test gave 50%.", "host": {"name": "TaC", "structure": "rock salt", "space_group": "Fm-3m (225)", "r²SCAN lattice constants, Å": [4.467, 4.467, 4.467], "r²SCAN bulk modulus, under a uniform stretch with no relaxation, GPa": 339, "supercell": "128 sites, about 13 Å or more from their images", "formation energy, eV per atom": {"r²SCAN": -0.72, "r²SCAN+rVV10": -0.72, "PBEsol": -0.67, "RPBE": -0.64}, "r²SCAN mean Bader charges, e": {"Ta": 1.94, "C": -1.94}}, "forms": {"as an interstitial": {"solution energy, eV": {"from α-rhombohedral B": {"static": {"r²SCAN": 3.98, "r²SCAN+rVV10": 3.99, "PBEsol": 3.68, "RPBE": 3.75}}, "from B₂H₆, leaving H₂": {"static": {"r²SCAN": 4.11, "r²SCAN+rVV10": 4.03, "PBEsol": 3.73, "RPBE": 3.88}, "with zero-point energies": {"r²SCAN": 3.8, "r²SCAN+rVV10": 3.72, "PBEsol": 3.43, "RPBE": 3.59}}}, "agreement": "r²SCAN, r²SCAN+rVV10, PBEsol and RPBE put the static solution energy from α-rhombohedral B from 3.68 to 3.99 eV, a spread of 8% of r²SCAN's value.", "log₁₀ of the solubility in this form": {"under B₂H₆ and H₂": {"100 °C": {"r²SCAN": -47.4, "r²SCAN+rVV10": -46.3, "PBEsol": -42.5, "RPBE": -44.6}, "400 °C": {"r²SCAN": -23.8, "r²SCAN+rVV10": -23.2, "PBEsol": -21.1, "RPBE": -22.2}, "800 °C": {"r²SCAN": -12.7, "r²SCAN+rVV10": -12.4, "PBEsol": -11.1, "RPBE": -11.8}}}, "r²SCAN's lowest form": {"form": "The guest lies 1.62 Å from the nearest site, which is one of Ta.", "guest's nearest atoms' distances, Å": {"C": [1.66, 1.66, 1.66], "Ta": [2.08]}, "guest's Bader charge, e": 0.95, "guest's Bader volume, Å³": 3.8, "quanta of the guest's vibrations, meV": [84, 84, 96], "relaxation volume, Å³": 7.3, "strain energy of the fixed cell, eV": 0.04, "atoms around the guest (x y z from it, Å)": "C -0.86 -1.13 -0.86; C -0.86 0.86 1.13; C 1.13 0.86 -0.86; Ta -1.20 1.20 -1.20; Ta -1.00 -1.43 1.43; Ta 1.43 -1.43 -1.00; Ta 1.43 1.00 1.43; C 1.34 -1.34 1.34"}}, "at the C vacancy": {"lone vacancy's formation energy, eV": {"r²SCAN": 0.55, "r²SCAN+rVV10": 0.61, "PBEsol": 0.39, "RPBE": 0.38}, "solution energy, with the making of the vacancy, eV": {"from α-rhombohedral B": {"static": {"r²SCAN": -0.04, "r²SCAN+rVV10": -0.03, "PBEsol": -0.01, "RPBE": -0.06}}, "from B₂H₆, leaving H₂": {"static": {"r²SCAN": 0.09, "r²SCAN+rVV10": 0.0, "PBEsol": 0.05, "RPBE": 0.08}, "with zero-point energies": {"r²SCAN": -0.23, "r²SCAN+rVV10": -0.31, "PBEsol": -0.26, "RPBE": -0.22}}}, "binding energy, eV": {"static": {"r²SCAN": 4.57, "r²SCAN+rVV10": 4.64, "PBEsol": 4.08, "RPBE": 4.18}, "with zero-point energies": {"r²SCAN": 4.57, "r²SCAN+rVV10": 4.64, "PBEsol": 4.08, "RPBE": 4.18}}, "agreement": "r²SCAN, r²SCAN+rVV10, PBEsol and RPBE put the static binding energy from 4.08 to 4.64 eV, a spread of 12% of r²SCAN's value.", "log₁₀ of the vacancies per host atom that would trap half of the guests": {"100 °C": {"r²SCAN": -61.1, "r²SCAN+rVV10": -62.1, "PBEsol": -54.5, "RPBE": -55.9}, "400 °C": {"r²SCAN": -33.6, "r²SCAN+rVV10": -34.1, "PBEsol": -30.0, "RPBE": -30.7}, "800 °C": {"r²SCAN": -20.9, "r²SCAN+rVV10": -21.2, "PBEsol": -18.6, "RPBE": -19.1}}, "in r²SCAN": {"form": "The guest is on a site of C, 0.0 Å from its centre.", "guest's nearest atoms' distances, Å": {"Ta": [2.24, 2.24, 2.24, 2.24, 2.24, 2.24]}, "guest's Bader charge, e": -1.68, "guest's Bader volume, Å³": 11.3, "quanta of the guest's vibrations, meV": [85, 85, 85], "relaxation volume, Å³": 1.7, "strain energy of the fixed cell, eV": 0.0, "atoms around the guest (x y z from it, Å)": "Ta -2.24 0.00 0.00; Ta 0.00 -2.24 0.00; Ta 0.00 0.00 2.24; Ta 0.00 0.00 -2.24; Ta 0.00 2.24 0.00; Ta 2.24 0.00 0.00; C 0.00 2.24 2.24; C 0.00 -2.24 -2.24; C 2.24 0.00 2.24; C 2.24 -2.24 0.00; C -2.24 0.00 -2.24; C -2.24 2.24 0.00; C 2.24 2.24 0.00; C 2.24 0.00 -2.24; C 0.00 2.24 -2.24; C -2.24 -2.24 0.00; C -2.24 0.00 2.24; C 0.00 -2.24 2.24"}}, "at the Ta vacancy": {"lone vacancy's formation energy, eV": {"r²SCAN": 3.35, "r²SCAN+rVV10": 3.57, "PBEsol": 4.13, "RPBE": 3.33}, "solution energy, with the making of the vacancy, eV": {"from α-rhombohedral B": {"static": {"r²SCAN": 4.15, "r²SCAN+rVV10": 4.27, "PBEsol": 4.42, "RPBE": 3.99}}, "from B₂H₆, leaving H₂": {"static": {"r²SCAN": 4.27, "r²SCAN+rVV10": 4.3, "PBEsol": 4.48, "RPBE": 4.13}, "with zero-point energies": {"r²SCAN": 3.95, "r²SCAN+rVV10": 3.97, "PBEsol": 4.16, "RPBE": 3.82}}}, "binding energy, eV": {"static": {"r²SCAN": 3.18, "r²SCAN+rVV10": 3.29, "PBEsol": 3.39, "RPBE": 3.08}, "with zero-point energies": {"r²SCAN": 3.2, "r²SCAN+rVV10": 3.31, "PBEsol": 3.4, "RPBE": 3.1}}, "agreement": "r²SCAN, r²SCAN+rVV10, PBEsol and RPBE put the static binding energy from 3.08 to 3.39 eV, a spread of 10% of r²SCAN's value.", "log₁₀ of the vacancies per host atom that would trap half of the guests": {"100 °C": {"r²SCAN": -43.6, "r²SCAN+rVV10": -45.0, "PBEsol": -46.3, "RPBE": -42.2}, "400 °C": {"r²SCAN": -24.4, "r²SCAN+rVV10": -25.2, "PBEsol": -25.9, "RPBE": -23.6}, "800 °C": {"r²SCAN": -15.5, "r²SCAN+rVV10": -16.0, "PBEsol": -16.4, "RPBE": -15.0}}, "in r²SCAN": {"form": "The guest lies 1.06 Å from the nearest site, which is one of Ta. Site with no atom of its own within 0.7 Å: Ta (1.1 Å from the guest).", "guest's nearest atoms' distances, Å": {"C": [1.63, 1.63, 1.63]}, "guest's Bader charge, e": 1.7, "guest's Bader volume, Å³": 3.6, "quanta of the guest's vibrations, meV": [65, 82, 82], "relaxation volume, Å³": -2.0, "strain energy of the fixed cell, eV": 0.0, "atoms around the guest (x y z from it, Å)": "C 0.57 1.41 -0.57; C 0.57 -0.57 1.41; C -1.41 -0.57 -0.57; Ta 0.61 1.69 1.69; Ta -1.69 1.69 -0.61; Ta -1.69 -0.61 1.69; C -1.65 1.65 1.65; C 2.91 -0.61 -0.61; C 0.61 -0.61 -2.91; C 0.61 -2.91 -0.61; Ta 2.86 -0.62 1.56; Ta -1.56 -0.62 -2.86; Ta 2.86 1.56 -0.62; Ta 0.62 1.56 -2.86; Ta -1.56 -2.86 -0.62; Ta 0.62 -2.86 1.56"}}}, "run_times": ["a perfect crystal, relaxed in r²SCAN in VASP, 5 runs (1 to 12 atoms): 60 to 417 s each on 32 vCPUs (AMD EPYC, Intel Xeon).", "a perfect crystal, relaxed in PBEsol in VASP, 4 runs (1 to 12 atoms): 45 to 209 s each on 32 vCPUs (AMD EPYC, Intel Xeon).", "a perfect crystal, relaxed in RPBE in VASP, 4 runs (1 to 12 atoms): 35 to 324 s each on 32 vCPUs (AMD EPYC, Intel Xeon).", "a perfect crystal, relaxed in r²SCAN+rVV10 in VASP, 4 runs (1 to 12 atoms): 43 to 400 s each on 32 vCPUs (AMD EPYC, Intel Xeon).", "a reference gas, relaxed in r²SCAN in VASP, with its vibrations, 2 runs (2 to 8 atoms): 197 to 926 s each on 16 vCPUs (AMD EPYC).", "a reference gas, relaxed in PBEsol in VASP, with its vibrations, 2 runs (2 to 8 atoms): 195 to 347 s each on 16 vCPUs (AMD EPYC).", "a reference gas, relaxed in RPBE in VASP, with its vibrations, 2 runs (2 to 8 atoms): 90 to 338 s each on 16 vCPUs (AMD EPYC).", "a reference gas, relaxed in r²SCAN+rVV10 in VASP, with its vibrations, 2 runs (2 to 8 atoms): 550 to 2,376 s each on 16 vCPUs (AMD EPYC).", "single points in r²SCAN and r²SCAN+rVV10 in VASP, with Bader charges by critic2, and r²SCAN's levels on the fine mesh, 7 runs (127 to 129 atoms): 2,503 to 4,773 s each on 32 vCPUs (AMD EPYC, Intel Xeon).", "a PBEsol single point in VASP, on the coarse mesh, 7 runs (127 to 129 atoms): 798 to 1,938 s each on 16 vCPUs (AMD EPYC, Intel Xeon).", "a RPBE single point in VASP, on the coarse mesh, 7 runs (127 to 129 atoms): 878 to 1,470 s each on 16 vCPUs (AMD EPYC, Intel Xeon).", "a search for forms and paths with the learned potential PET-OMat-S 1.0, which only proposes structures (129 atoms): 611 s on 8 vCPUs (AMD EPYC).", "a search for forms and paths with the learned potential PET-MAD-S 1.6, which only proposes structures (129 atoms): 1,036 s on 8 vCPUs (AMD EPYC).", "the choice of the next runs, with any further paths from the learned potential PET-OMat-S 1.0, 4 runs: 2 to 3 s each on 4 vCPUs (AMD EPYC).", "a r²SCAN single point in VASP, to screen a proposed structure, 12 runs (127 to 129 atoms): 557 to 1,174 s each on 16 vCPUs (AMD EPYC, Intel Xeon).", "a r²SCAN relaxation in VASP, with the guest's force constants, 4 runs (128 to 129 atoms): 1,491 to 3,169 s each on 32 vCPUs (AMD EPYC, Intel Xeon).", "a r²SCAN search for a saddle in VASP, with the guest's force constants and a descent to its ends (129 atoms): 3,501 s on 32 vCPUs (AMD EPYC).", "PBEsol single points in VASP, with and without spin, 4 runs (128 to 129 atoms): 1,530 to 2,683 s each on 16 vCPUs (AMD EPYC).", "a search for single sites' forms with the learned potential PET-MAD-S 1.6, which only proposes structures, 2 runs (127 atoms): 612 to 637 s each on 4 vCPUs (AMD EPYC).", "a search for single sites' forms with the learned potential PET-OMat-S 1.0, which only proposes structures, 2 runs (127 atoms): 419 to 481 s each on 4 vCPUs (AMD EPYC).", "a r²SCAN relaxation in VASP, 2 runs (127 atoms): 1,530 to 2,041 s each on 32 vCPUs (AMD EPYC, Intel Xeon).", "a search for the guest's forms at a vacancy with the learned potential PET-OMat-S 1.0, which only proposes structures, 4 runs (128 atoms): 122 to 250 s each on 8 vCPUs (AMD EPYC).", "a search for the guest's forms at a vacancy with the learned potential PET-MAD-S 1.6, which only proposes structures, 2 runs (128 atoms): 200 to 232 s each on 8 vCPUs (AMD EPYC)."]}